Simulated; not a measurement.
{"title": "Diffusion of P through TiN, as an interstitial", "series": ["Light impurities in TiN, between the sites", "P in conducting nitrides, between the sites"], "method": "Plane-wave PAW DFT in VASP 6.6.1, in a neutral periodic cell of the ideal crystal, of fixed size, with no spin–orbit coupling. The supercells have no spin, though PBEsol tested the guest's main structures for a moment. The learned potentials PET-OMat-S 1.0 and PET-MAD-S 1.6 proposed structures and shaped the optimiser's steps, and give none of the values. r²SCAN relaxed them with quicker settings: a coarse 2×2×2 k-mesh, a smearing of 0.2 eV, a cutoff of 400 eV, and softer PAW datasets, some with fewer semicore shells. Those also gave the guest's force constants, by central differences with the host held still. Its final energies are single points at 500 eV, with the recommended or harder datasets, on a 5×5×5 mesh in the coarse mesh's density (Harris's energy), extrapolated from a smearing of 0.1 eV to none. For those each structure was given any symmetry that it had within 0.1 Å, and stretched to those datasets' lattice, which was relaxed at 800 eV. r²SCAN+rVV10, PBEsol and RPBE gave single points at those structures on the coarse mesh, stretched to each one's own lattice (for r²SCAN+rVV10 only to first order, by the pressure), and take r²SCAN's correction for the mesh and its force constants. Each relaxed its own gases and elements.", "search": "Between them the potentials found 27 forms and tried 177 paths. r²SCAN's runs on those that could matter numbered 51 for single points, 4 for relaxations and 10 for searches for saddles. Each new saddle that converged was followed down to its ends. Twenty random cases were searched again, harder and from another seed but with the same potentials. They gave no path that was over 0.02 eV (1%) lower. The guest may push out a host atom that stays near, but the crystal has no other defect. In a real film, grain boundaries are often much faster than the lattice.", "definitions": "A migration barrier is the highest saddle of the lowest path found on which the guest can travel without end in those directions, over its lowest form. Directions are on the conventional cell's three axes. The diffusivity is a lone interstitial's, from harmonic transition-state theory for each hop found, summed over the crystal's network of them. It counts only the guest's own vibrations, and leaves out the host's, tunnelling, recrossing, expansion, melting and changes of phase. The theory fails where a barrier is under a few kT, and an error of 0.1 eV is 0.75 decades at 400 °C. The activation energy and D₀ are those of the tangent to ln D against 1/kT. The permeability is the interstitials' steady flux times a film's thickness, with 1 bar of each named gas on one side and no guest on the other. It assumes a dilute solution, surfaces in equilibrium with the gases, and that no compound of the guest forms, so under a reactive gas it's only a coefficient, to be scaled down to the guest's real activity. A relaxation volume is the defect's swelling of the crystal at a fixed shape: the rise in the cell's pressure times its volume, over the bulk modulus for an even scaling of the perfect crystal. A free crystal's can differ much where the crystal is anisotropic or its atoms shift under pressure, and a small one even in sign. The strain energy is roughly what the even swelling would release, and hasn't been taken off.", "known_errors": "We found no sound measurement for this sort of guest and host, so these values are unchecked. In tests, a still finer mesh moved barriers by up to 0.04 eV (3%) in eight cases, harder datasets at 600 eV by up to 0.01 eV (1%) in six, and a self-consistent density by as much in five. The fine mesh's own correction can be 0.2 eV (about 10%), so the path that the coarse one chose may not be quite the lowest. The cell's size wasn't tested. Relaxation volumes come from the coarse mesh, and were up to 12% off for five interstitials, and probably about 20% for copper's vacancy, though one doubtful test gave 50%. A hop that seemed to lie well under the highest had only one single point, which can miss its top.", "doubts": ["Some of these results are doubtful; see the notes after them."], "host": {"name": "TiN", "structure": "rock salt", "space_group": "Fm-3m (225)", "r²SCAN lattice constants, Å": [4.239, 4.239, 4.239], "r²SCAN bulk modulus, under a uniform stretch with no relaxation, GPa": 293, "supercell": "128 sites, about 12 Å or more from their images", "formation energy, eV per atom": {"r²SCAN": -1.93, "r²SCAN+rVV10": -2.02, "PBEsol": -1.93, "RPBE": -1.51}, "r²SCAN mean Bader charges, e": {"Ti": 1.81, "N": -1.81}}, "traps": "In r²SCAN, the N vacancy binds this guest by 6.97 eV. In r²SCAN, the Ti vacancy binds this guest by 5.09 eV. With vacancies in equilibrium, r²SCAN has at most about 10^-28 of the guests as interstitials at 400 °C. So a measured diffusivity would be that much lower, unless the guest moves faster with vacancies, which wasn't calculated. Such traps lower the effective diffusivity, but not the steady permeation by interstitials.", "values": {"migration barrier in all three dimensions, eV": {"static": {"r²SCAN": 1.82, "r²SCAN+rVV10": 1.84, "PBEsol": 1.71, "RPBE": 1.67}, "with zero-point energies": {"r²SCAN": 1.8, "r²SCAN+rVV10": 1.81, "PBEsol": 1.68, "RPBE": 1.64}}, "agreement": "r²SCAN, r²SCAN+rVV10, PBEsol and RPBE put the lowest static barrier from 1.67 to 1.84 eV, a spread of 9% of r²SCAN's value.", "diffusivity": {"log₁₀ D, with D in m²/s": {"100 °C": {"r²SCAN": -31.3, "r²SCAN+rVV10": -31.4, "PBEsol": -29.7, "RPBE": -29.1}, "400 °C": {"r²SCAN": -20.3, "r²SCAN+rVV10": -20.4, "PBEsol": -19.4, "RPBE": -19.1}, "800 °C": {"r²SCAN": -15.3, "r²SCAN+rVV10": -15.3, "PBEsol": -14.8, "RPBE": -14.5}}, "activation energy at 400 °C, eV": {"r²SCAN": 1.82, "r²SCAN+rVV10": 1.83, "PBEsol": 1.69, "RPBE": 1.66}, "log₁₀ D₀ at 400 °C, with D₀ in m²/s": {"r²SCAN": -6.7, "r²SCAN+rVV10": -6.7, "PBEsol": -6.8, "RPBE": -6.7}}, "log₁₀ of the permeability, in atoms m⁻¹ s⁻¹": {"under P₂": {"100 °C": {"r²SCAN": -107.6, "r²SCAN+rVV10": -107.0, "PBEsol": -102.8, "RPBE": -101.1}, "400 °C": {"r²SCAN": -51.6, "r²SCAN+rVV10": -51.3, "PBEsol": -48.9, "RPBE": -48.0}, "800 °C": {"r²SCAN": -25.6, "r²SCAN+rVV10": -25.4, "PBEsol": -24.0, "RPBE": -23.4}}, "under PH₃ and H₂": {"100 °C": {"r²SCAN": -113.9, "r²SCAN+rVV10": -113.4, "PBEsol": -110.4, "RPBE": -105.3}, "400 °C": {"r²SCAN": -52.7, "r²SCAN+rVV10": -52.4, "PBEsol": -50.8, "RPBE": -47.9}, "800 °C": {"r²SCAN": -24.2, "r²SCAN+rVV10": -24.0, "PBEsol": -23.1, "RPBE": -21.2}}}}, "the lowest form, in r²SCAN": {"form": "The guest is on a site of N, 0.12 Å from its centre. Site with no atom of its own within 0.7 Å: N (2.9 Å from the guest). An atom of N (2.9 Å from the guest) lies off the sites, or shares one. An atom of N (2.9 Å from the guest) lies off the sites, or shares one.", "guest's nearest atoms' distances, Å": {"Ti": [2.28, 2.28, 2.3, 2.3, 2.33, 2.33], "N": [2.95, 2.95]}, "guest's Bader charge, e": -1.45, "guest's Bader volume, Å³": 16.6, "quanta of the guest's vibrations, meV": [52, 59, 61], "relaxation volume, Å³": 23.1, "strain energy of the fixed cell, eV": 0.4, "atoms around the guest (x y z from it, Å)": "Ti -2.28 0.08 -0.08; Ti 2.28 0.08 -0.08; Ti 0.00 -2.27 -0.36; Ti 0.00 0.36 2.27; Ti 0.00 0.10 -2.32; Ti 0.00 2.32 -0.10; N 0.00 -1.56 2.50; N 0.00 -2.50 1.56; N 2.15 0.13 2.08; N 2.15 -2.08 -0.13; N -2.15 -2.08 -0.13; N -2.15 0.13 2.08; N -2.14 0.08 -2.22; N -2.14 2.22 -0.08; N 2.14 2.22 -0.08; N 2.14 0.08 -2.22; N 0.00 2.34 2.06; N 0.00 -2.06 -2.34; N 0.00 2.21 -2.21"}, "the highest saddle for travel in all three dimensions, in r²SCAN": {"on a hop in which": "the guest moves 1.49 Å", "form": "The guest lies 1.5 Å from the nearest site, which is one of N.", "guest's nearest atoms' distances, Å": {"N": [1.77, 1.77], "Ti": [2.11, 2.11]}, "guest's Bader charge, e": 0.5, "guest's Bader volume, Å³": 10.0, "quanta of the guest's vibrations across the path, meV": [35, 88], "relaxation volume, Å³": 22.2, "strain energy of the fixed cell, eV": 0.37, "atoms around the guest (x y z from it, Å)": "N -1.25 1.25 0.00; N 1.25 -1.25 0.00; Ti -1.49 -1.49 0.00; Ti 1.49 1.49 0.00; Ti -1.04 1.04 2.13; Ti 1.04 -1.04 2.13; Ti -1.04 1.04 -2.13; Ti 1.04 -1.04 -2.13; N -1.15 -1.15 -2.13; N 1.15 1.15 2.13; N 1.15 1.15 -2.13; N -1.15 -1.15 2.13; Ti -3.28 1.12 0.00; Ti 1.12 -3.28 0.00; Ti -1.12 3.28 0.00; Ti 3.28 -1.12 0.00"}, "path": {"about": "These hops can be repeated without end, with any steps between forms that differ by under 0.35 Å, which are taken to have no barrier and aren't listed. Energies here are r²SCAN's with the quicker settings, which can be 0.1 eV or more off, over form A, which is the lowest. A form with no energy wasn't fully relaxed in DFT, and its shape may be a learned potential's.", "forms": {"A": {"energy, eV": 0.0, "form": "The guest is on a site of N, 0.12 Å from its centre. Site with no atom of its own within 0.7 Å: N (2.9 Å from the guest). An atom of N (2.9 Å from the guest) lies off the sites, or shares one. An atom of N (2.9 Å from the guest) lies off the sites, or shares one.", "guest's nearest atoms' distances, Å": {"Ti": [2.28, 2.28, 2.3, 2.3, 2.33, 2.33], "N": [2.95, 2.95]}}, "B": {"energy, eV": null, "form": "The guest is on a site of N, 0.05 Å from its centre. Site with no atom of its own within 0.7 Å: N (2.9 Å from the guest). An atom of N (2.7 Å from the guest) lies off the sites, or shares one. An atom of N (3.3 Å from the guest) lies off the sites, or shares one.", "guest's nearest atoms' distances, Å": {"Ti": [2.3, 2.3, 2.31, 2.31, 2.31, 2.31], "N": [2.71]}}, "C": {"energy, eV": null, "form": "The guest is on a site of N, 0.01 Å from its centre. Site with no atom of its own within 0.7 Å: N (3.0 Å from the guest). An atom of N (2.2 Å from the guest) lies off the sites, or shares one. An atom of N (3.6 Å from the guest) lies off the sites, or shares one.", "guest's nearest atoms' distances, Å": {"N": [2.25], "Ti": [2.29, 2.29, 2.29, 2.29, 2.33, 2.33]}}, "D": {"energy, eV": 0.19, "form": "The guest is on a site of N, 0.09 Å from its centre. An atom of N (1.6 Å from the guest) lies off the sites, or shares one.", "guest's nearest atoms' distances, Å": {"N": [1.62]}}, "E": {"energy, eV": 1.49, "form": "The guest lies 0.76 Å from the nearest site, which is one of N. Site with no atom of its own within 0.7 Å: N (0.8 Å from the guest). An atom of N (1.6 Å from the guest) lies off the sites, or shares one.", "guest's nearest atoms' distances, Å": {"N": [1.59]}}}, "hops": [{"from": "A", "to": "B", "top, eV": null, "note": "No saddle was shown to join these forms. The path is a learned potential's or a straight one, which DFT checked only by single points."}, {"from": "B", "to": "C", "top, eV": null, "note": "No saddle was shown to join these forms. The path is a learned potential's or a straight one, which DFT checked only by single points."}, {"from": "C", "to": "D", "top, eV": null, "note": "No saddle was shown to join these forms. The path is a learned potential's or a straight one, which DFT checked only by single points."}, {"from": "D", "to": "E", "in which": "an atom of N moves 0.97 Å", "top, eV": 1.49}, {"from": "E", "to": "E", "in which": "the guest moves 1.49 Å", "top, eV": 1.7}, {"from": "E", "to": "D", "in which": "an atom of N moves 0.97 Å", "top, eV": 1.49}, {"from": "D", "to": "C", "top, eV": null, "note": "No saddle was shown to join these forms. The path is a learned potential's or a straight one, which DFT checked only by single points."}, {"from": "C", "to": "B", "top, eV": null, "note": "No saddle was shown to join these forms. The path is a learned potential's or a straight one, which DFT checked only by single points."}, {"from": "B", "to": "A", "top, eV": null, "note": "No saddle was shown to join these forms. The path is a learned potential's or a straight one, which DFT checked only by single points."}]}, "notes_on_the_results": {"doubts": ["The fixed cell holds 0.40 eV of strain with the lowest interstitial, and in a larger one its energy would probably be lower by half of that or more.", "The fixed cell holds 0.37 eV of strain with the highest saddle, and in a larger one its energy would probably be lower by half of that or more."]}, "run_times": ["a perfect crystal, relaxed in r²SCAN in VASP, 3 runs (2 atoms): 111 to 251 s each on 32 vCPUs (AMD EPYC).", "a perfect crystal, relaxed in PBEsol in VASP, 2 runs (2 atoms): 52 to 151 s each on 32 vCPUs (AMD EPYC).", "a perfect crystal, relaxed in RPBE in VASP, 2 runs (2 atoms): 71 to 138 s each on 32 vCPUs (AMD EPYC).", "a perfect crystal, relaxed in r²SCAN+rVV10 in VASP, 2 runs (2 atoms): 106 to 262 s each on 32 vCPUs (AMD EPYC).", "a reference gas, relaxed in r²SCAN in VASP, with its vibrations, 4 runs (2 to 4 atoms): 186 to 377 s each on 16 vCPUs (AMD EPYC).", "a reference gas, relaxed in PBEsol in VASP, with its vibrations, 4 runs (2 to 4 atoms): 65 to 195 s each on 16 vCPUs (AMD EPYC, Intel Xeon).", "a reference gas, relaxed in RPBE in VASP, with its vibrations, 4 runs (2 to 4 atoms): 90 to 185 s each on 16 vCPUs (AMD EPYC).", "a reference gas, relaxed in r²SCAN+rVV10 in VASP, with its vibrations, 4 runs (2 to 4 atoms): 446 to 1,448 s each on 16 vCPUs (AMD EPYC).", "single points in r²SCAN and r²SCAN+rVV10 in VASP, with Bader charges by critic2, and r²SCAN's levels on the fine mesh, 4 runs (128 to 129 atoms): 3,887 to 7,039 s each on 32 vCPUs (AMD EPYC, Intel Xeon).", "a PBEsol single point in VASP, on the coarse mesh, 4 runs (128 to 129 atoms): 1,034 to 3,307 s each on 16 vCPUs (AMD EPYC, Intel Xeon).", "a RPBE single point in VASP, on the coarse mesh, 4 runs (128 to 129 atoms): 977 to 1,512 s each on 16 vCPUs (AMD EPYC, Intel Xeon).", "a search for forms and paths with the learned potential PET-OMat-S 1.0, which only proposes structures (129 atoms): 3,483 s on 8 vCPUs (AMD EPYC).", "a search for forms and paths with the learned potential PET-MAD-S 1.6, which only proposes structures (129 atoms): 3,539 s on 8 vCPUs (AMD EPYC).", "the choice of the next runs, with any further paths from the learned potential PET-OMat-S 1.0, 17 runs: 3 to 402 s each on 4 vCPUs (AMD EPYC, Intel Xeon).", "a r²SCAN single point in VASP, to screen a proposed structure, 51 runs (129 atoms): 584 to 3,077 s each on 16 vCPUs (AMD EPYC, Intel Xeon).", "a r²SCAN relaxation in VASP, with the guest's force constants, 4 runs (129 atoms): 2,517 to 3,238 s each on 32 vCPUs (AMD EPYC).", "a r²SCAN search for a saddle in VASP, with the guest's force constants and a descent to its ends, 8 runs (129 atoms): 4,147 to 17,317 s each on 32 vCPUs (AMD EPYC, Intel Xeon).", "a r²SCAN search for a saddle in VASP, from an elastic band, with the guest's force constants and a descent to its ends, 2 runs (129 atoms): 19,869 to 20,031 s each on 32 vCPUs (AMD EPYC).", "PBEsol single points in VASP, with and without spin, 2 runs (129 atoms): 1,788 to 2,054 s each on 16 vCPUs (AMD EPYC, Intel Xeon)."]}